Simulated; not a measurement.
{"formula": "Ca2Y3Sn4", "space_group": "P2_1/c", "property": "orbital make-up of the electronic states", "method": {"name": "r²SCAN, with Löwdin's projections of the states", "program": "our DFT code", "known_error": "In our tests on 61 crystals, our DFT code and VASP agreed within 0.05 eV on a centre and 1 point on a share nine times in ten, but another choice of orbitals often changes a share by 10 to 60% of itself, and typically moves a centre by 0.1 eV, or by 0.3 for an early metal's d and 0.7 for a metal's p."}, "notes": ["Our DFT code projects the states on free atoms' orbitals, made orthogonal by Löwdin's method, and our own script averages over energy, so counts and shares are approximate.", "A shell's centre is the mean energy of the middle 80% of its filled states, over all its element's atoms, and its marks are the means around their 10% and 90% points. Its count includes its share of the bonds, so a formally empty shell has one too.", "Energies are from the Fermi level, and states are counted down to −17 eV. A shell may have gaps between its marks, so its centre is a mean and needn't be a level. Weight in a distant band can pull a mark far out, and the centre too.", "Densities of states are of both spins, and are converged to about 5%, except beside narrow peaks and in dips. Those at the Fermi level are averaged over about 0.1 eV, so beside a steep edge they take in its tail.", "The rest of the states lies in shells that aren't named, such as most elements' outer s, or in no orbital, as between the atoms. Most metals' empty p shells aren't projected on, so their neighbours' counts and shares take in part of that weight.", "The empty d shell of Ca is projected on for the shares, and not for the counts.", "The d shells of Ca and Y are wide enough to take in part of the neighbours' states, so their weight in the filled states and at the Fermi level can be too high.", "These states are calculated without spin–orbit coupling, which would split Sn 5p."], "caution": "The crystal's structure or ground state is in some doubt; see the notes after the results.", "structure": {"cell": {"a": 8.292, "b": 8.428, "c": 7.941, "beta": 107.17}, "sites": [["Ca", "4e", 0.3082, 0.1834, 0.4324], ["Y", "2a", 0, 0, 0], ["Y", "4e", 0.2547, 0.6692, 0.2473], ["Sn", "4e", 0.0061, 0.1292, 0.633], ["Sn", "4e", 0.4145, 0.534, 0.6392]], "relaxed_in": "r²SCAN", "starting_structure": "a guess, made by putting other elements into another crystal's structure, and relaxing or resizing it with learned potentials"}, "values": {"filled_shells": {"Y 4d": {"electrons_per_atom": 2.0, "centre_eV": -2.11, "lower_mark_eV": -6.3, "upper_mark_eV": -0.5}, "Sn 5s": {"electrons_per_atom": 1.4, "centre_eV": -7.48, "lower_mark_eV": -8.7, "upper_mark_eV": -5.3}, "Sn 5p": {"electrons_per_atom": 3.4, "centre_eV": -2.1, "lower_mark_eV": -4.0, "upper_mark_eV": -0.9}}, "states_at_the_fermi_level_per_eV_per_atom": 0.29, "mean_states_per_eV_per_atom_in_ranges_from_the_fermi_level": {"−1.5 to 0 eV": 0.54, "−0.3 to 0 eV": 0.21, "0 to 0.3 eV": 0.67, "0 to 1.5 eV": 0.66}, "shares_at_the_fermi_level_percent": {"Y 4d": 56, "Sn 5p": 23, "Ca 3d": 12, "Sn 5s": 2, "the rest": 7}, "states_at_the_fermi_level_per_eV_per_atom_of_its_element": {"Ca 3d": 0.16, "Y 4d": 0.49, "Sn 5s": 0.011, "Sn 5p": 0.15}}, "ground_state": {"method": "r²SCAN", "program": "our DFT code", "energy_above_hull_meV_per_atom": 0, "magnetic_order": "ferromagnetic", "kind_of_order_is_decided_in_this_method": false}, "notes_on_the_results": {"notes": ["Within 1.5 eV of the Fermi level the density of states, per eV and atom and averaged over about 0.1 eV, is highest (0.95) at −1.05 eV. It stays above half of that from −2.88 to −0.73 eV, which reaches beyond those 1.5 eV. Within 1.5 eV of the Fermi level it is lowest (0.19) at −0.10 eV.", "The remaining notes are on the crystal's structure and ground state.", "The magnetic order is undecided, since the lowest states are too close to rank with confidence. DFT often gives a metal weak moments that the real one lacks, so this one's may not be real."]}, "run_times": {"this_property": ["Our DFT code, r²SCAN single point with density of states, 2 runs (18 atoms, 5×5×5 k-mesh, 648-point k-mesh for the density of states, spin-polarised): 5.0 to 5.4 min each on 16 vCPUs (AMD EPYC).", "Of these, the runs added for the analysis of the shells (methods run: r²SCAN) used 86 vCPU-minutes.", "Of these, the runs added for the analysis of the Fermi level (methods run: r²SCAN) used 80 vCPU-minutes.", "A calculation may also rest on runs that weren't added for it."]}}